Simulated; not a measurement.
{"material": "amorphous Si₆₄Al₃₁Y₅ oxynitride with 17% N", "family": "silicate, aluminate and oxynitride glasses", "design": {"Al": 31, "Mg": 0, "Sr": 0, "La": 0, "Y": 5, "Sc": 0, "Ta": 0, "Ti": 0, "nitrogen": 17}, "nominal_atomic_percent": {"Si": 23.9, "Al": 11.58, "Y": 1.87, "O": 52.0, "N": 10.65}, "method": "One small cell of this glass, which a learned potential quenched from the melt. r²SCAN in the DFT code relaxed the atoms without spin, in a cell whose volume the potential had set, and HSE06 was run on the result. A gap lies between a cell's highest filled and lowest empty levels at Γ, so tail and defect states count. The formation energy is from the elements' crystals and O₂ and N₂ molecules, with no correction. The quench is many orders of magnitude faster than any real melt's, and the glass has no hydrogen or pores, so a deposited film may be denser or lighter. This composition may crystallise, unmix or lose nitrogen when it is really melted.", "check_against_measurements": "None of these values has been checked against measurements.", "atoms_in_the_cell": {"Al": 9, "N": 8, "O": 41, "Si": 19, "Y": 1}, "shows_crystalline_order": false, "formation_energy_ev_per_atom": -2.646, "r2scan_gap_ev": 3.912, "hse06_gap_ev": 4.857, "relaxation": {"converged": true, "steps": 7, "energy_change_ev": -0.096, "largest_force_left_ev_per_angstrom": 0.032}, "structure_from_the_learned_potential": {"cubic_cell_side_angstrom": 10.052, "positions_angstrom": {"Al": [[3.763, 9.184, 7.377], [8.908, 9.974, 4.461], [3.483, 8.61, 3.116], [7.745, 8.615, 9.195], [4.433, 6.846, 6.052], [6.035, 2.934, 9.325], [8.063, 5.282, 8.915], [8.892, 6.528, 6.865], [2.371, 4.255, 9.5]], "N": [[0.662, 7.693, 1.051], [8.475, 4.792, 7.253], [6.62, 3.551, 5.517], [0.824, 8.55, 8.319], [9.676, 2.253, 0.561], [1.889, 6.043, 9.2], [1.418, 4.449, 1.236], [7.567, 9.627, 7.659]], "O": [[5.304, 8.466, 6.497], [3.001, 7.555, 7.071], [8.986, 3.859, 2.485], [9.116, 4.991, 0.157], [0.742, 6.765, 3.572], [5.475, 6.071, 4.866], [9.982, 9.832, 5.832], [8.761, 1.429, 3.526], [5.188, 6.944, 9.886], [1.811, 2.714, 8.983], [0.579, 6.519, 6.719], [4.284, 9.297, 9.007], [2.449, 4.673, 3.797], [2.398, 0.159, 6.928], [5.879, 2.43, 0.942], [9.01, 9.453, 0.076], [4.245, 8.73, 1.577], [2.788, 6.494, 2.002], [4.526, 9.465, 4.144], [1.074, 2.57, 3.274], [3.279, 7.199, 4.42], [8.258, 2.017, 6.6], [7.075, 9.792, 4.92], [1.814, 9.109, 3.076], [1.401, 0.273, 0.138], [6.537, 9.121, 0.34], [5.167, 1.209, 5.831], [8.162, 7.025, 8.595], [5.539, 4.108, 3.048], [7.484, 1.839, 9.138], [5.846, 1.467, 3.183], [6.459, 4.697, 9.346], [10.002, 1.002, 8.136], [9.368, 3.615, 5.014], [5.158, 2.687, 7.883], [4.079, 4.437, 9.716], [4.234, 3.689, 5.405], [4.846, 5.821, 7.483], [3.498, 2.728, 2.224], [9.207, 8.916, 3.107], [7.868, 7.567, 5.915]], "Si": [[0.545, 8.195, 2.744], [6.934, 8.791, 6.335], [1.591, 7.062, 7.832], [0.523, 8.957, 9.958], [2.286, 6.247, 3.583], [9.765, 3.85, 1.042], [5.505, 4.505, 4.646], [5.127, 2.717, 2.342], [5.599, 0.485, 4.469], [4.981, 8.554, 0.191], [1.631, 6.286, 0.821], [0.768, 1.655, 9.572], [2.163, 3.576, 2.63], [8.232, 1.104, 7.893], [9.554, 2.853, 3.626], [0.854, 9.852, 7.142], [5.273, 2.77, 6.302], [5.037, 5.57, 9.041], [8.194, 3.607, 6.15]], "Y": [[7.853, 0.988, 1.28]]}}, "structure_relaxed_by_dft": {"cubic_cell_side_angstrom": 10.052, "positions_angstrom": {"Al": [[3.754, 9.193, 7.397], [8.921, 9.957, 4.454], [3.461, 8.66, 3.121], [7.733, 8.59, 9.196], [4.445, 6.833, 6.088], [6.02, 2.953, 9.351], [8.069, 5.275, 8.912], [8.901, 6.514, 6.853], [2.377, 4.231, 9.499]], "N": [[0.64, 7.684, 1.026], [8.47, 4.792, 7.243], [6.633, 3.573, 5.503], [0.807, 8.529, 8.298], [9.692, 2.228, 0.581], [1.896, 6.024, 9.175], [1.418, 4.432, 1.221], [7.546, 9.628, 7.672]], "O": [[5.312, 8.457, 6.512], [2.999, 7.559, 7.058], [8.993, 3.846, 2.49], [9.132, 4.966, 0.144], [0.74, 6.751, 3.524], [5.47, 6.078, 4.888], [9.985, 9.825, 5.826], [8.788, 1.418, 3.52], [5.137, 6.943, 9.9], [1.827, 2.684, 9.0], [0.59, 6.495, 6.693], [4.278, 9.301, 9.018], [2.46, 4.697, 3.774], [2.388, 0.174, 6.955], [5.899, 2.43, 0.974], [9.0, 9.459, 0.048], [4.24, 8.776, 1.589], [2.78, 6.507, 1.945], [4.499, 9.52, 4.163], [1.093, 2.577, 3.264], [3.274, 7.223, 4.372], [8.222, 2.027, 6.64], [7.072, 9.805, 4.927], [1.782, 9.123, 3.053], [1.399, 0.247, 0.126], [6.534, 9.089, 0.342], [5.174, 1.222, 5.871], [8.172, 7.018, 8.589], [5.529, 4.148, 3.048], [7.479, 1.833, 9.169], [5.844, 1.507, 3.227], [6.461, 4.711, 9.36], [9.991, 0.991, 8.147], [9.398, 3.583, 5.027], [5.196, 2.716, 7.88], [4.092, 4.393, 9.712], [4.249, 3.688, 5.414], [4.847, 5.808, 7.504], [3.509, 2.731, 2.229], [9.182, 8.903, 3.088], [7.887, 7.582, 5.909]], "Si": [[0.53, 8.184, 2.718], [6.938, 8.792, 6.333], [1.588, 7.051, 7.812], [0.515, 8.941, 9.932], [2.3, 6.269, 3.521], [9.767, 3.839, 1.045], [5.502, 4.522, 4.649], [5.135, 2.745, 2.368], [5.593, 0.514, 4.494], [4.969, 8.547, 0.211], [1.613, 6.281, 0.787], [0.777, 1.631, 9.58], [2.18, 3.588, 2.63], [8.211, 1.097, 7.912], [9.578, 2.846, 3.629], [0.84, 9.859, 7.154], [5.302, 2.793, 6.304], [5.028, 5.567, 9.062], [8.203, 3.601, 6.144]], "Y": [[7.866, 0.965, 1.271]]}}, "run_times": ["a learned potential's quench at 7 K/ps in LAMMPS, 4 melts to a run, 4 runs (399 atoms): 4,150 to 4,277 s each on 4 vCPUs (AMD EPYC).", "a learned potential's quench of 6 small cells in LAMMPS (78 atoms): 184 s on 4 vCPUs (AMD EPYC).", "r²SCAN relaxation, 6 runs (78 to 80 atoms): 23 to 63 s each on 16 vCPUs (Intel Xeon).", "r²SCAN single point, 6 runs (78 to 80 atoms): 7 to 18 s each on 16 vCPUs (Intel Xeon).", "HSE06 single point, 6 runs (78 to 80 atoms): 19 to 29 s each on 16 vCPUs (Intel Xeon)."]}